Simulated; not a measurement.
{"title": "Native point defects in OsAl", "crystal": {"formula": "OsAl", "structure": "CsCl type", "space group": "Pm-3m (221)", "r²SCAN conventional cell's edges in Å, and its angles": [2.998, 2.998, 2.998, 90.0, 90.0, 90.0]}, "method": "Plane-wave PAW DFT in our DFT code, in a periodic cell of 108 sites, at the perfect crystal's lattice at 0 K, with no spin–orbit coupling or zero-point energy. The learned potential PET-MAD proposed the starting structures, and gives none of the values. Structures and vibrations are r²SCAN's, without spin, with 0.25 eV of Gaussian smearing and k-points about 0.25 Å⁻¹ apart. Energies are single points on an interpolated mesh that is three times as fine, extrapolated from 0.15 eV of smearing to none, each with a search for lower electronic and magnetic states at 0.35 Å⁻¹. PBEsol and RPBE take those structures, scaled to their own volumes of the crystal. The smooth cutoff's middle is 540 eV in r²SCAN and 360 eV in the others. Each energy is corrected to zero pressure, by r²SCAN's stress and bulk modulus.", "lab_check": "This method missed its lab check. The main method differed from the measured values of 12 energies of vacancies' formation and migration by 12% on average; 5 elements' activation energies of self-diffusion by 3% on average; 5 elements' diffusion coefficients at high temperatures by a factor of 6.9 on average (all too low); 7 tracers' activation energies in compounds by 27% on average (5 too high); and 4 tracers' diffusion coefficients in compounds by a factor of 110 on average (all too low). Those are in Al, Co, Cu, Mo, MoSi2, Ni2Si, Ni3Al, NiAl, TiAl and W, and we found no firm value for Ru, Rh or Ir. Only the compounds' tracers were outside our limits. Compounds were taken as exactly stoichiometric, though a slight excess of one element can move their energies by more than these misses.", "our_tests": "In r²SCAN, in five or six crystals of high symmetry, cells of over twice the size moved 24 single defects' formation energies by 2% on average (0.13 eV at most), and 10 vacancies' barriers by 2% (0.08 eV). One of those cells' 9 searches for an interstitial missed its lowest form, by 0.2 eV. Denser k-points moved such energies by under 1% on average, and prefactors by up to threefold. A second search, on another potential, repeated 20 of 20 defects' barriers, and VASP's single points differed on 13 by under 1% on average (0.04 eV at most). A search can still miss a lower form or route. ", "about": "Defects are dilute and in equilibrium, which a real film may be far from at 400 °C or less. All methods take their entropies from r²SCAN's classical harmonic vibrations, with any under 1.0 THz raised to that, and with an even thermal expansion to first order. Electrons' and spins' entropies are left out. A compound's formation energies are effective ones: the slope of the Arrhenius plot of a defect's number at 300 °C, at a fixed composition, which is about zero for the defect that holds an excess. An excess of either element is held in solution, though a real crystal may shed it as another phase. Lengths are in Å, volumes in Å³, charges in e and moments in μB. Bader charges are rough, and are left out where the program found their basins unstable.", "search": "Each unlike site's vacancy or antisite was shaken, and an extra atom was tried in the holes and as dumbbells. DFT relaxed the lowest few of each. A compound's vacancy may fall lower by taking in an atom of the other element, which isn't sought here.", "supercell": [[8.993, 8.993, 0.0], [8.993, 0.0, 8.993], [8.993, -8.993, 0.0]], "perfect crystal, in r²SCAN": {"Al": {"mean Bader charge": 2.29, "mean Bader volume": 4.0}, "Os": {"mean Bader charge": -2.29, "mean Bader volume": 22.9}}, "sets of far-apart defects that keep the composition, eV": {"the vacancies of one formula unit": {"r²SCAN": 5.01, "PBEsol": 4.98, "RPBE": 4.51}, "one antisite of each kind": {"r²SCAN": 2.01, "PBEsol": 2.21, "RPBE": 2.05}, "Os's vacancy and interstitial": {"r²SCAN": 7.77, "PBEsol": 7.81, "RPBE": 7.1}, "Al's vacancy and interstitial": {"r²SCAN": 9.39, "PBEsol": 9.35, "RPBE": 8.69}}, "defects": [{"defect": "Al vacancy", "stoichiometric": {"effective formation energy, eV": {"r²SCAN": 3.51, "PBEsol": 3.46, "RPBE": 3.18}, "log10 of its share of the sites at 400 °C": {"r²SCAN": -25.7, "PBEsol": -25.3, "RPBE": -23.1}}, "0.2 at.% more Al": {"effective formation energy, eV": {"r²SCAN": 4.01, "PBEsol": 4.01, "RPBE": 3.69}, "log10 of its share of the sites at 400 °C": {"r²SCAN": -27.5, "PBEsol": -27.6, "RPBE": -25.1}}, "0.2 at.% more Os": {"effective formation energy, eV": {"r²SCAN": 3.01, "PBEsol": 2.91, "RPBE": 2.66}, "log10 of its share of the sites at 400 °C": {"r²SCAN": -23.8, "PBEsol": -23.0, "RPBE": -21.2}}, "r²SCAN relaxation volume": -6.3, "in r²SCAN": {"parts": [{"part": "Al vacancy", "neighbours": {"Os": "8 at 2.49", "Al": "6 at 3.03"}, "neighbours in the perfect cell": {"Os": "8 at 2.60", "Al": "6 at 3.00"}, "neighbours' mean Bader charges": {"Os": -1.87, "Al": 2.27}}]}, "structure": {"elements, in order": "Al53Os54", "positions": [[2.9945, -2.9942, -0.0001], [3.0317, 0.0002, -0.0006], [2.9939, -0.0001, 2.9936], [2.9939, 2.9939, -0.0003], [5.9982, -5.998, 0.0], [5.9952, -2.9977, -0.0002], [5.9923, -3.0005, 3.001], [6.0005, 0.0, -0.0002], [5.9952, 0.0, 2.9977], [5.9986, 0.0003, 5.9988], [5.9953, 2.9977, 0.0001], [5.9921, 3.0006, 3.0004], [5.9992, 5.9992, 0.0002], [8.9933, -5.9611, 0.0002], [8.9926, -5.9995, 2.9933], [8.9929, -2.9927, -0.0002], [8.9928, -2.9977, 2.9979], [8.9929, -2.9945, 5.9987], [8.9931, 0.0001, -0.0002], [8.993, 0.0001, 2.993], [8.9928, 0.0001, 5.9618], [8.9933, 2.9928, 0.0001], [8.9934, 2.9978, 2.9979], [8.9927, 2.9939, 5.9991], [8.9924, 5.9615, 0.0], [8.9938, 5.9987, 2.9942], [11.9658, -6.0202, 2.9725], [11.9938, -5.9924, 5.9921], [11.9905, -2.9978, 0.0], [11.9933, -3.0008, 3.0008], [11.9657, -2.973, 6.0198], [11.9859, 0.0002, 0.0001], [11.9908, 0.0002, 2.998], [11.987, 0.0, 5.9991], [11.9912, 2.9979, 0.0001], [11.9941, 3.0006, 3.001], [11.9661, 2.9727, 6.0204], [11.9657, 6.0205, 2.9728], [11.9938, 5.9923, 5.9923], [15.0132, -6.0204, 6.0201], [15.0128, -2.9733, 2.9731], [14.9854, -3.0007, 5.9917], [14.9544, -0.0017, 0.0006], [14.992, 0.0, 2.9941], [14.9885, -0.0002, 5.995], [15.0134, 2.9727, 2.9728], [14.9855, 3.0006, 5.9925], [15.0131, 6.02, 6.0202], [17.9861, -2.9978, 5.995], [17.9861, 0.0003, 3.0309], [17.9862, 0.0, 6.0002], [17.9862, 2.9978, 5.9953], [20.9839, 0.0003, 5.9952], [10.4318, -7.5544, 1.4381], [4.4932, -1.5005, 1.5004], [4.4929, 1.5005, 1.5003], [13.4892, -7.4887, 4.4961], [13.4892, -4.4966, 1.504], [7.4923, -4.4997, 1.5006], [7.4911, -1.5017, 1.5018], [7.4922, -1.5005, 4.5002], [7.4914, 1.5019, 1.5019], [7.4924, 1.5006, 4.4998], [16.547, -7.5546, 7.5556], [7.4926, 4.4998, 1.5009], [16.4818, -4.4966, 4.4962], [16.5472, -1.4397, 1.4402], [10.4934, -4.4999, 1.5005], [10.4969, -4.4969, 4.4962], [10.4947, -1.5017, 1.5018], [10.4933, -1.5004, 4.5001], [10.4315, -1.4391, 7.5543], [10.4951, 1.502, 1.5021], [10.4936, 1.5007, 4.5003], [10.4312, 1.4386, 7.5543], [10.494, 4.4999, 1.5006], [10.4976, 4.4963, 4.4968], [19.4865, -4.5, 7.4922], [10.4314, 7.5548, 1.4374], [19.4868, -1.5003, 4.493], [13.4893, -4.4968, 4.4963], [13.4895, -4.4963, 7.4882], [13.4926, -1.5008, 1.501], [13.4894, -1.5043, 4.4964], [13.4861, -1.5008, 7.4921], [13.4932, 1.5005, 1.5007], [13.4898, 1.5042, 4.4968], [13.4863, 1.5005, 7.4923], [13.4896, 4.4969, 1.5046], [13.4897, 4.4964, 4.4968], [13.4896, 4.4964, 7.4889], [13.4893, 7.4889, 4.4965], [22.4858, -1.5007, 7.4924], [16.4853, -4.4998, 7.4922], [16.4857, -1.5008, 4.4926], [16.4843, -1.502, 7.4908], [16.5468, 1.4385, 1.4373], [16.4857, 1.5005, 4.493], [16.4844, 1.5019, 7.4912], [16.4816, 4.4962, 4.4965], [16.4854, 4.4998, 7.4926], [16.5469, 7.5541, 7.5535], [19.488, -1.5018, 7.4912], [19.4867, 1.5007, 4.4928], [19.4881, 1.5021, 7.491], [19.4868, 4.4999, 7.4924], [22.4862, 1.5006, 7.4927]]}}, {"defect": "Os vacancy", "stoichiometric": {"effective formation energy, eV": {"r²SCAN": 1.49, "PBEsol": 1.52, "RPBE": 1.34}, "log10 of its share of the sites at 400 °C": {"r²SCAN": -10.5, "PBEsol": -10.6, "RPBE": -9.3}}, "0.2 at.% more Al": {"effective formation energy, eV": {"r²SCAN": 0.99, "PBEsol": 0.97, "RPBE": 0.82}, "log10 of its share of the sites at 400 °C": {"r²SCAN": -8.6, "PBEsol": -8.4, "RPBE": -7.3}}, "0.2 at.% more Os": {"effective formation energy, eV": {"r²SCAN": 2.0, "PBEsol": 2.07, "RPBE": 1.85}, "log10 of its share of the sites at 400 °C": {"r²SCAN": -12.3, "PBEsol": -12.9, "RPBE": -11.3}}, "r²SCAN relaxation volume": -2.2, "in r²SCAN": {"parts": [{"part": "Os vacancy", "neighbours": {"Al": "8 at 2.56", "Os": "6 at 3.03"}, "neighbours in the perfect cell": {"Al": "8 at 2.60", "Os": "6 at 3.00"}, "neighbours' mean Bader charges": {"Al": 2.2, "Os": -2.56}}]}, "structure": {"elements, in order": "Al54Os53", "positions": [[0.023, 0.0222, 0.0227], [3.0067, -3.0013, -0.0092], [2.9745, 0.0224, 0.0224], [2.9753, 0.022, 2.9756], [2.9752, 2.9752, 0.0227], [5.9916, -5.9862, -0.009], [5.9953, -2.9974, 0.0154], [5.9953, -2.9976, 2.9819], [5.9997, -0.0093, -0.0095], [5.9995, -0.0094, 3.0072], [5.9954, 0.0156, 5.9953], [5.9994, 3.0068, -0.0091], [5.9992, 3.0067, 3.0064], [5.9952, 5.9954, 0.0154], [9.0155, -6.0176, 0.0226], [9.0152, -6.0172, 2.975], [8.9838, -2.9935, -0.0094], [8.9838, -2.9938, 3.007], [9.0087, -2.998, 5.9952], [8.9962, 0.0031, 0.0031], [8.996, 0.0033, 2.9946], [8.9839, -0.0091, 5.9914], [8.9962, 2.9943, 0.0032], [8.9961, 2.9944, 2.9944], [8.9839, 3.007, 5.9914], [8.984, 5.9917, -0.0092], [8.9836, 5.9917, 3.0069], [11.9684, -6.0177, 2.9749], [11.9999, -5.9861, 5.9993], [11.9999, -2.9937, -0.0092], [11.9998, -2.9938, 3.0067], [11.9751, -2.9977, 5.9954], [11.9873, 0.0032, 0.0031], [11.9873, 0.0034, 2.9944], [11.9996, -0.009, 5.9914], [11.9874, 2.9942, 0.0033], [11.9875, 2.9945, 2.9944], [11.9997, 3.0069, 5.9913], [12.0002, 5.9914, 3.0069], [11.9753, 5.9952, 5.9953], [14.9883, -6.0108, 5.9955], [14.9883, -2.9974, 2.9821], [14.988, -2.9976, 5.9955], [14.9845, -0.0094, -0.0092], [14.9845, -0.0096, 3.0068], [14.9884, 0.0157, 5.9953], [14.9845, 3.007, 3.0065], [14.9887, 2.9818, 5.9953], [14.9886, 5.9952, 5.9956], [18.0013, -2.9977, 5.9954], [18.0085, 0.0216, 2.9752], [17.9768, -0.0096, 5.9993], [17.9767, 3.0073, 5.9992], [20.993, -0.0094, 5.9991], [4.4785, -1.4804, 1.4986], [4.529, 1.4979, 1.4986], [13.4714, -7.494, 4.4783], [13.4717, -4.5143, 1.4988], [7.5122, -4.5142, 1.4986], [7.4967, -1.4966, 1.4989], [7.4901, -1.5031, 4.5007], [7.4981, 1.4988, 1.4988], [7.4964, 1.4991, 4.4943], [16.5054, -7.4942, 7.5123], [7.4966, 4.4944, 1.4988], [16.4828, -4.4924, 4.5005], [16.5051, -1.4808, 1.4985], [10.4913, -4.4643, 1.4987], [10.4921, -4.5148, 4.4783], [10.4917, -1.495, 1.4989], [10.4919, -1.4966, 4.494], [10.4918, -1.4809, 7.5119], [10.4917, 1.4988, 1.4986], [10.4917, 1.4989, 4.4924], [10.4918, 1.4991, 7.4621], [10.4917, 4.4925, 1.4988], [10.4917, 4.4944, 4.4939], [19.4848, -4.5142, 7.5121], [10.492, 7.4619, 1.4993], [19.4849, -1.4809, 4.4787], [13.4881, -4.4979, 4.495], [13.4934, -4.4925, 7.4903], [13.487, -1.4965, 1.4989], [13.4934, -1.5027, 4.5006], [13.4879, -1.497, 7.4957], [13.4856, 1.4987, 1.4988], [13.4874, 1.4988, 4.494], [13.4714, 1.4989, 7.5124], [13.4871, 4.4943, 1.4986], [13.4939, 4.5004, 4.5005], [13.4881, 4.4948, 7.4955], [13.4884, 7.4953, 4.4953], [22.4866, -1.503, 7.49], [16.4885, -4.4979, 7.4957], [16.4884, -1.4974, 4.4953], [16.483, -1.503, 7.4899], [16.455, 1.4986, 1.4992], [16.5059, 1.4987, 4.4777], [16.4898, 1.4989, 7.4964], [16.4885, 4.495, 4.4949], [16.4832, 4.5005, 7.4902], [16.4888, 7.4956, 7.4955], [19.485, -1.4967, 7.4964], [19.4845, 1.4989, 4.5291], [19.4848, 1.4988, 7.4978], [19.4849, 4.4942, 7.4967], [22.4803, 1.4987, 7.4965]]}}, {"defect": "Al on Os's site", "stoichiometric": {"effective formation energy, eV": {"r²SCAN": 1.0, "PBEsol": 1.11, "RPBE": 1.03}, "log10 of its share of the sites at 400 °C": {"r²SCAN": -6.5, "PBEsol": -7.2, "RPBE": -6.6}}, "0.2 at.% more Al": {"effective formation energy, eV": {"r²SCAN": 0.0, "PBEsol": 0.0, "RPBE": 0.0}, "log10 of its share of the sites at 400 °C": {"r²SCAN": -2.7, "PBEsol": -2.7, "RPBE": -2.7}}, "0.2 at.% more Os": {"effective formation energy, eV": {"r²SCAN": 2.01, "PBEsol": 2.21, "RPBE": 2.05}, "log10 of its share of the sites at 400 °C": {"r²SCAN": -10.2, "PBEsol": -11.8, "RPBE": -10.6}}, "r²SCAN relaxation volume": 2.7, "in r²SCAN": {"parts": [{"part": "Al on Os's site", "neighbours": {"Al": "8 at 2.70", "Os": "6 at 2.94"}, "Bader charge": 1.02, "Bader volume": 10.0}]}, "structure": {"elements, in order": "Al55Os53", "positions": [[-0.0579, -0.0579, -0.0581], [2.9936, -2.9923, 0.0043], [3.0554, -0.0578, -0.0578], [3.0557, -0.0578, 3.0558], [3.0555, 3.0557, -0.0578], [6.0008, -5.9994, 0.004], [5.9953, -2.9974, 0.01], [5.9954, -2.9973, 2.9874], [5.9903, 0.0039, 0.0037], [5.9903, 0.0039, 2.9937], [5.9952, 0.01, 5.9955], [5.9902, 2.9936, 0.0038], [5.9903, 2.9937, 2.9937], [5.9952, 5.9954, 0.0102], [8.9348, -5.9372, -0.0581], [8.9345, -5.9371, 3.056], [8.9973, -3.0033, 0.0041], [8.9969, -3.003, 2.9939], [9.0033, -2.9975, 5.9954], [8.9965, 0.0034, 0.0032], [8.9962, 0.0034, 2.9944], [8.997, 0.0041, 6.0007], [8.9964, 2.9944, 0.0033], [8.9961, 2.9943, 2.9944], [8.9968, 2.9938, 6.0005], [8.9971, 6.0008, 0.0041], [8.9967, 6.0005, 2.9939], [12.049, -5.9374, 3.0558], [11.9868, -5.9992, 5.99], [11.9864, -3.0031, 0.0043], [11.9866, -3.0029, 2.9936], [11.9805, -2.9976, 5.9953], [11.9871, 0.0033, 0.0034], [11.9873, 0.0035, 2.9944], [11.9867, 0.0042, 6.0005], [11.9873, 2.9945, 0.0036], [11.9876, 2.9942, 2.9942], [11.987, 2.9937, 6.0003], [11.9868, 6.0006, 2.9936], [11.9806, 5.9952, 5.9952], [14.9881, -6.0054, 5.9955], [14.9883, -2.9977, 2.9874], [14.9881, -2.9976, 5.9955], [14.9937, 0.004, 0.004], [14.9938, 0.0041, 2.9935], [14.9883, 0.0101, 5.9956], [14.9938, 2.9935, 2.9936], [14.9882, 2.9876, 5.9956], [14.9881, 5.9954, 5.9956], [17.9963, -2.9979, 5.9951], [17.9277, -0.058, 3.0559], [17.9902, 0.0041, 5.9899], [17.9901, 2.9938, 5.99], [20.9795, 0.0041, 5.9899], [10.4913, -7.4938, 1.4994], [4.498, -1.5001, 1.4988], [4.4374, 1.4988, 1.4987], [13.4912, -7.4941, 4.4981], [13.4911, -4.4952, 1.4988], [7.4926, -4.4947, 1.4988], [7.4991, -1.4942, 1.4986], [7.4958, -1.4972, 4.4951], [7.4983, 1.4988, 1.4987], [7.4986, 1.4987, 4.492], [16.4855, -7.494, 7.4924], [7.4988, 4.4918, 1.4987], [16.4885, -4.4981, 4.495], [16.4856, -1.5004, 1.4988], [10.4918, -4.5563, 1.4993], [10.4918, -4.4949, 4.498], [10.4917, -1.4946, 1.499], [10.4918, -1.4941, 4.4919], [10.4919, -1.5002, 7.4927], [10.4916, 1.4989, 1.4989], [10.4918, 1.499, 4.4924], [10.4919, 1.4991, 7.5534], [10.4917, 4.4923, 1.4991], [10.492, 4.4917, 4.4916], [19.4848, -4.4951, 7.4925], [10.4916, 7.5535, 1.4992], [19.4848, -1.5004, 4.4979], [13.508, -4.4779, 4.515], [13.4878, -4.498, 7.4961], [13.4848, -1.4941, 1.4989], [13.488, -1.4971, 4.4947], [13.5078, -1.5173, 7.4756], [13.4854, 1.4987, 1.4986], [13.4851, 1.4987, 4.4919], [13.491, 1.4989, 7.4928], [13.4852, 4.4918, 1.4989], [13.4882, 4.4949, 4.4946], [13.508, 4.5151, 7.4758], [13.5081, 7.4756, 4.5152], [22.4805, -1.4972, 7.4959], [16.4685, -4.4778, 7.4755], [16.4684, -1.5174, 4.5152], [16.4892, -1.4973, 7.4956], [16.5472, 1.4988, 1.4987], [16.4855, 1.4989, 4.4984], [16.492, 1.4989, 7.4987], [16.4684, 4.5152, 4.5154], [16.4889, 4.495, 7.4958], [16.4686, 7.4756, 7.4757], [19.4848, -1.4944, 7.4986], [19.4848, 1.4991, 4.4367], [19.485, 1.4991, 7.4983], [19.4849, 4.492, 7.4989], [22.4777, 1.4989, 7.4989]]}}, {"defect": "Os on Al's site", "stoichiometric": {"effective formation energy, eV": {"r²SCAN": 1.0, "PBEsol": 1.11, "RPBE": 1.03}, "log10 of its share of the sites at 400 °C": {"r²SCAN": -6.5, "PBEsol": -7.2, "RPBE": -6.6}}, "0.2 at.% more Al": {"effective formation energy, eV": {"r²SCAN": 2.01, "PBEsol": 2.21, "RPBE": 2.05}, "log10 of its share of the sites at 400 °C": {"r²SCAN": -10.2, "PBEsol": -11.8, "RPBE": -10.6}}, "0.2 at.% more Os": {"effective formation energy, eV": {"r²SCAN": 0.0, "PBEsol": 0.0, "RPBE": 0.0}, "log10 of its share of the sites at 400 °C": {"r²SCAN": -2.7, "PBEsol": -2.7, "RPBE": -2.7}}, "r²SCAN relaxation volume": 3.3, "in r²SCAN": {"parts": [{"part": "Os on Al's site", "neighbours": {"Os": "8 at 2.59 to 2.62", "Al": "6 at 2.99 to 3.04"}, "Bader charge": 0.03, "Bader volume": 14.4, "moment": 1.19}]}, "structure": {"elements, in order": "Al53Os55", "positions": [[3.0053, -3.0034, 0.0007], [3.0143, 0.0028, 0.0005], [3.0029, 0.0025, 3.0023], [3.0016, 3.0019, 0.0005], [5.9904, -5.9889, 0.0006], [5.9979, -2.9943, 0.0002], [5.9968, -2.9956, 2.9966], [5.9974, 0.0, -0.0001], [5.9991, 0.0001, 2.9954], [5.9877, 0.0026, 5.9877], [6.0, 2.9961, -0.0001], [5.9981, 2.9963, 2.9957], [5.9867, 5.9869, 0.0008], [8.9943, -5.979, 0.0005], [8.9942, -5.9906, 3.0018], [8.9929, -2.9955, 0.0], [8.9931, -2.9934, 2.9956], [8.9946, -3.0053, 5.9869], [8.9923, -0.0007, -0.0004], [8.9928, -0.0003, 2.9968], [8.9946, 0.0027, 5.9786], [8.9928, 2.9971, -0.0001], [8.9931, 2.9952, 2.9941], [8.9946, 3.0035, 5.991], [8.9949, 5.9781, 0.0009], [8.9945, 5.9887, 3.0055], [12.0015, -5.9846, 3.0084], [11.9882, -5.9971, 5.9982], [11.989, -2.9932, 0.0003], [11.9893, -2.9951, 2.9959], [12.0063, -3.0127, 5.9802], [11.99, -0.0003, 0.0001], [11.9879, 0.0001, 2.9944], [11.9968, 0.0024, 5.9901], [11.9872, 2.9948, 0.0004], [11.9879, 2.9953, 2.9948], [12.0022, 3.0096, 5.9838], [12.0051, 5.9814, 3.0117], [11.9897, 5.9978, 5.9972], [14.9744, -5.981, 5.9817], [14.9718, -3.0144, 3.015], [14.9896, -2.996, 5.9962], [14.9712, 0.0031, 0.0007], [14.982, 0.0027, 3.0053], [14.9918, 0.0002, 5.998], [14.9757, 3.0108, 3.0107], [14.9907, 2.9968, 5.9974], [14.9704, 5.9776, 5.9774], [17.9861, -2.9938, 5.9979], [17.9876, 0.0029, 3.0143], [17.9858, -0.0003, 5.9971], [17.9863, 2.9959, 5.9996], [20.9814, -0.0001, 5.9992], [10.4936, -7.4917, 1.4999], [4.4884, -1.501, 1.5024], [4.4904, 1.5029, 1.502], [13.4886, -7.4956, 4.4958], [13.4881, -4.4981, 1.4968], [7.4914, -4.5035, 1.5023], [7.4916, -1.5012, 1.5016], [7.4907, -1.5017, 4.5068], [7.4922, 1.5011, 1.5011], [7.4912, 1.5034, 4.5052], [16.4829, -7.4872, 7.4892], [7.491, 4.5068, 1.5029], [16.4903, -4.4972, 4.4974], [16.4788, -1.5062, 1.5088], [10.4953, -4.5028, 1.5021], [10.4901, -4.4975, 4.4952], [10.4942, -1.5007, 1.5012], [10.4961, -1.5016, 4.5057], [10.5003, -1.5042, 7.4874], [10.4934, 1.5006, 1.5005], [10.4954, 1.5028, 4.504], [10.4944, 1.5023, 7.4929], [10.4958, 4.5058, 1.5026], [10.49, 4.496, 4.4973], [19.4885, -4.5028, 7.4915], [10.4985, 7.4907, 1.5048], [19.4889, -1.5013, 4.4881], [13.4881, -4.4986, 4.4961], [13.4897, -4.4968, 7.497], [13.4999, -1.5017, 1.5031], [13.4891, -1.4955, 4.4969], [13.4812, -1.5014, 7.4908], [13.4978, 1.5031, 1.5026], [13.489, 1.4975, 4.497], [13.4827, 1.5031, 7.4912], [13.4898, 4.4961, 1.4968], [13.488, 4.4945, 4.4956], [13.4879, 4.4951, 7.4969], [13.4886, 7.4975, 4.4956], [22.4932, -1.5018, 7.4907], [16.4842, -4.5038, 7.4909], [16.4842, -1.5016, 4.4872], [16.4843, -1.5016, 7.4915], [16.4847, 1.5041, 1.5028], [16.4847, 1.5032, 4.489], [16.4851, 1.5014, 7.4918], [16.4901, 4.4955, 4.4952], [16.484, 4.5076, 7.4905], [16.4777, 7.4858, 7.4841], [19.4874, -1.5011, 7.4918], [19.4884, 1.5026, 4.4899], [19.487, 1.5008, 7.4925], [19.4891, 4.5064, 7.491], [22.4908, 1.5034, 7.4909], [-0.0142, -0.0228, -0.0058]]}}, {"defect": "Al interstitial", "stoichiometric": {"effective formation energy, eV": {"r²SCAN": 5.88, "PBEsol": 5.88, "RPBE": 5.52}, "log10 of its share of the sites at 400 °C": {"r²SCAN": -40.5, "PBEsol": -40.5, "RPBE": -37.7}}, "0.2 at.% more Al": {"effective formation energy, eV": {"r²SCAN": 5.38, "PBEsol": 5.33, "RPBE": 5.0}, "log10 of its share of the sites at 400 °C": {"r²SCAN": -38.6, "PBEsol": -38.2, "RPBE": -35.7}}, "0.2 at.% more Os": {"effective formation energy, eV": {"r²SCAN": 6.39, "PBEsol": 6.44, "RPBE": 6.03}, "log10 of its share of the sites at 400 °C": {"r²SCAN": -42.3, "PBEsol": -42.7, "RPBE": -39.7}}, "r²SCAN relaxation volume": 22.7, "in r²SCAN": {"parts": [{"part": "Al interstitial", "neighbours": {"Al": "1 at 2.13, 2 at 2.49", "Os": "2 at 2.24, 4 at 2.68"}}], "dumbbell": "Al and Al share Al's site, 2.13 Å apart along about ⟨110⟩.", "other atoms far off any site, with that distance": [["Al", 1.06]]}, "structure": {"elements, in order": "Al55Os54", "positions": [[2.9604, -2.9602, 0.0], [3.1317, 0.0051, -0.0001], [3.0395, -0.0677, 3.0316], [3.0209, 3.0209, 0.0002], [6.0326, -6.0325, 0.0], [6.0061, -2.9868, -0.0002], [6.0125, -2.9804, 2.9649], [5.995, 0.0125, -0.0001], [5.9926, 0.0034, 2.9898], [5.9537, 0.068, 5.9615], [5.9985, 2.9946, 0.0], [5.9915, 3.0019, 3.0221], [5.9718, 5.9718, -0.0001], [8.9979, -5.8611, 0.0], [8.9252, -5.9534, 3.0315], [9.0055, -2.9979, -0.0001], [8.9964, -3.0002, 2.9899], [9.0607, -3.0391, 5.9615], [8.993, 0.0001, 0.0], [8.9928, -0.0002, 2.9873], [8.9928, 0.0, 5.9483], [8.9809, 2.998, 0.0001], [8.9895, 3.0006, 2.9901], [8.9252, 3.0394, 5.9613], [8.9886, 5.8615, 0.0], [9.0604, 5.9539, 3.0315], [12.124, -5.8619, 3.1185], [11.9731, -6.0128, 6.0276], [11.9874, -2.9945, -0.0001], [11.9947, -3.0015, 3.0222], [11.9514, -2.9583, 6.0424], [11.9909, -0.012, 0.0], [11.9935, -0.0034, 2.9901], [12.0324, -0.0677, 5.9613], [11.9793, 2.9864, 0.0001], [11.9734, 2.9804, 2.9653], [12.1242, 3.1312, 5.8742], [11.9515, 6.0348, 2.9506], [11.9947, 5.9915, 5.9709], [15.0276, -6.0345, 6.0424], [14.8548, -3.1311, 3.1182], [15.0054, -2.9805, 6.0281], [14.8544, -0.0045, 0.0001], [14.9468, 0.0675, 3.0315], [14.9857, 0.0035, 6.0032], [15.0276, 2.9586, 2.9505], [14.9844, 3.0018, 5.9709], [14.8548, 5.8617, 5.8748], [17.9893, -3.0002, 6.0031], [17.9855, -0.0003, 3.0446], [17.9856, -0.0002, 6.0056], [17.9825, 3.0006, 6.0028], [20.9865, -0.0033, 6.0027], [0.7514, 0.7516, -0.0001], [-0.7513, -0.7512, -0.0005], [10.6748, -7.3112, 1.8157], [4.504, -1.5036, 1.4912], [4.4889, 1.5282, 1.5273], [13.4947, -7.4871, 4.516], [13.4895, -4.4965, 1.4859], [7.4893, -4.4889, 1.4912], [7.4997, -1.4933, 1.4984], [7.4877, -1.5051, 4.4861], [7.4852, 1.5079, 1.4996], [7.4982, 1.4948, 4.4802], [16.5843, -7.5912, 7.543], [7.4652, 4.5043, 1.527], [16.4801, -4.5013, 4.5163], [16.3039, -1.6819, 1.8149], [10.5211, -4.5041, 1.5272], [10.4987, -4.4912, 4.5161], [10.5009, -1.5078, 1.4996], [10.4877, -1.4947, 4.4803], [10.3947, -1.4015, 7.543], [10.4861, 1.4932, 1.4992], [10.4979, 1.505, 4.4863], [10.675, 1.682, 7.1772], [10.4967, 4.4892, 1.4915], [10.4987, 4.5019, 4.4768], [19.514, -4.5043, 7.4657], [10.3949, 7.5917, 1.4499], [19.4806, -1.4948, 4.5127], [13.4895, -4.4965, 4.6228], [13.4892, -4.4968, 7.5204], [13.4971, -1.5277, 1.5269], [13.4846, -1.5058, 4.5163], [13.497, -1.5035, 7.5016], [13.482, 1.5037, 1.4915], [13.4948, 1.5058, 4.4768], [13.4817, 1.5281, 7.4657], [13.4893, 4.4964, 1.4726], [13.4896, 4.4967, 4.3701], [13.4893, 4.4964, 7.5071], [13.4847, 7.4872, 4.4768], [22.4902, -1.5278, 7.4659], [16.4824, -4.489, 7.5016], [16.4805, -1.5053, 4.5069], [16.4927, -1.4932, 7.4945], [16.5843, 1.4021, 1.45], [16.491, 1.4948, 4.5126], [16.4783, 1.508, 7.4933], [16.4801, 4.4917, 4.4767], [16.4581, 4.5043, 7.4659], [16.3039, 7.3111, 7.1777], [19.4939, -1.5077, 7.4933], [19.4907, 1.5049, 4.5066], [19.479, 1.4931, 7.494], [19.4897, 4.489, 7.5016], [22.4749, 1.5038, 7.5016]]}}, {"defect": "Os interstitial", "stoichiometric": {"effective formation energy, eV": {"r²SCAN": 6.28, "PBEsol": 6.29, "RPBE": 5.76}, "log10 of its share of the sites at 400 °C": {"r²SCAN": -43.2, "PBEsol": -43.3, "RPBE": -39.3}}, "0.2 at.% more Al": {"effective formation energy, eV": {"r²SCAN": 6.78, "PBEsol": 6.84, "RPBE": 6.27}, "log10 of its share of the sites at 400 °C": {"r²SCAN": -45.1, "PBEsol": -45.5, "RPBE": -41.3}}, "0.2 at.% more Os": {"effective formation energy, eV": {"r²SCAN": 5.78, "PBEsol": 5.73, "RPBE": 5.25}, "log10 of its share of the sites at 400 °C": {"r²SCAN": -41.3, "PBEsol": -41.0, "RPBE": -37.4}}, "r²SCAN relaxation volume": 28.5, "in r²SCAN": {"parts": [{"part": "Os interstitial", "neighbours": {"Al": "1 at 2.18, 2 at 2.47", "Os": "2 at 2.27"}, "Bader charge": -1.5, "Bader volume": 18.7}], "other atoms far off any site, with that distance": [["Al", 0.83]]}, "structure": {"elements, in order": "Al54Os55", "positions": [[2.982, -2.9753, 0.0], [3.2056, -0.054, -0.0001], [3.102, -0.1145, 3.0575], [3.0062, 3.0062, -0.0001], [6.0179, -6.0112, 0.0], [5.9987, -2.9943, 0.0], [6.0241, -2.9689, 2.964], [5.9895, 0.0313, 0.0001], [6.004, 0.0087, 2.9938], [5.979, 0.0481, 5.9846], [5.9875, 2.9774, 0.0], [5.9999, 3.003, 3.0196], [5.9624, 5.9624, 0.0002], [8.9392, -5.7873, -0.0001], [8.8784, -5.8909, 3.0577], [9.0244, -3.0036, 0.0001], [9.0017, -2.989, 2.9937], [9.0411, -3.014, 5.9846], [9.0031, 0.0102, 0.0001], [8.9744, -0.0187, 2.9809], [8.9327, -0.0605, 5.9762], [8.9991, 2.9939, 0.0], [8.9859, 3.0163, 2.9856], [8.8783, 3.1023, 5.9355], [8.9855, 5.9169, 0.0], [9.0412, 5.9789, 3.0084], [12.1891, -5.7969, 3.1465], [11.979, -6.0069, 6.0193], [11.9704, -3.0055, 0.0001], [11.9961, -2.993, 3.0195], [11.964, -2.9693, 6.0246], [11.9869, 0.0062, 0.0], [12.0092, -0.0071, 2.9855], [12.0951, -0.1148, 5.9356], [11.9719, 2.979, 0.0], [11.9791, 2.9862, 2.9738], [12.1895, 3.1965, 5.8467], [11.9639, 6.0237, 2.9684], [11.9962, 6.0, 5.9736], [15.0167, -6.022, 6.0245], [14.8936, -3.0923, 3.0583], [15.017, -2.9689, 6.0289], [14.9101, -0.0073, 0.0], [14.9719, 0.0482, 3.0084], [14.997, 0.0086, 5.9992], [15.0167, 2.9709, 2.9685], [14.9929, 3.0031, 5.9735], [14.8935, 5.9006, 5.9346], [17.9947, -2.9889, 5.9993], [17.9258, -0.0603, 3.017], [17.9675, -0.0185, 6.012], [17.979, 3.0162, 6.0075], [21.0022, -0.0071, 6.0075], [-0.5871, -0.5871, -0.0001], [10.6744, -7.3113, 2.0275], [4.5281, -1.5185, 1.5023], [4.4717, 1.5363, 1.5479], [13.5073, -7.4906, 4.5203], [13.4973, -4.4888, 1.4773], [7.4745, -4.465, 1.5023], [7.5016, -1.4914, 1.4821], [7.4784, -1.5146, 4.4889], [7.4894, 1.5088, 1.498], [7.5079, 1.4962, 4.4875], [16.5458, -7.5292, 7.5142], [7.4764, 4.4906, 1.5069], [16.4694, -4.4716, 4.4876], [16.3277, -1.6583, 1.6853], [10.5293, -4.5214, 1.548], [10.4954, -4.4786, 4.5203], [10.5018, -1.5035, 1.498], [10.4892, -1.4851, 4.4875], [10.4568, -1.4405, 7.5144], [10.4855, 1.4926, 1.5147], [10.4726, 1.4795, 4.4781], [10.6748, 1.6819, 6.9645], [10.4982, 4.4996, 1.4885], [10.4954, 4.5144, 4.4729], [19.5223, -4.5211, 7.445], [10.4567, 7.5526, 1.4785], [19.4823, -1.4852, 4.5056], [13.5259, -4.4601, 4.6215], [13.4878, -4.4984, 7.5115], [13.4837, -1.5165, 1.5068], [13.5143, -1.5166, 4.4876], [13.5212, -1.5185, 7.4908], [13.4925, 1.5052, 1.4885], [13.5072, 1.5024, 4.4729], [13.4649, 1.5362, 7.4451], [13.4878, 4.4946, 1.4814], [13.526, 4.533, 4.3713], [13.4974, 4.5044, 7.5159], [13.5143, 7.4765, 4.5053], [22.4767, -1.5165, 7.4863], [16.4674, -4.4648, 7.4907], [16.4714, -1.5146, 4.5041], [16.4947, -1.4913, 7.5109], [16.5459, 1.4637, 1.4787], [16.5008, 1.4962, 4.5056], [16.4824, 1.5088, 7.495], [16.4694, 4.5214, 4.5054], [16.4694, 4.4907, 7.4862], [16.3274, 7.3345, 7.3079], [19.4948, -1.5035, 7.4951], [19.4657, 1.4796, 4.5147], [19.4785, 1.4925, 7.4784], [19.4911, 4.4997, 7.5045], [22.4856, 1.5052, 7.5045], [0.954, 0.9541, -0.0006]]}}], "doubts": ["Some of these results are doubtful; see the notes after them."], "notes_on_the_results": {"doubts": ["The search found other magnetic states, lower by up to 0.22 eV in r²SCAN, 0.03 eV in PBEsol and 0.08 eV in RPBE. Their energies are used, but their structures weren't relaxed again. r²SCAN tends to overstate metals' magnetism."]}, "run_times": ["r²SCAN relaxation of the crystal, and its stresses in each functional, in our DFT code (2 atoms): 35 s on 16 vCPUs (AMD EPYC).", "r²SCAN relaxation in our DFT code, 9 runs (107 to 109 atoms): 8 to 14 s each on one H200.", "r²SCAN single point, with a search for lower electronic states, in our DFT code, 7 runs (107 to 109 atoms): 24 to 37 s each on one H200.", "PBEsol single point, with a search for lower electronic states, in our DFT code, 7 runs (107 to 109 atoms): 12 to 19 s each on one H200.", "RPBE single point, with a search for lower electronic states, in our DFT code, 7 runs (107 to 109 atoms): 12 to 18 s each on one H200.", "r²SCAN vibrations in our DFT code, 8 runs (107 to 109 atoms): 9 to 205 s each on one H200.", "search for forms on a learned potential, 6 runs (107 to 109 atoms): 23 to 91 s each on 16 vCPUs (AMD EPYC).", "r²SCAN single points on proposed structures in our DFT code, 6 runs (107 to 109 atoms): 7 to 11 s each on one H200."]}